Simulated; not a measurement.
{"reaction": "WH2(O)Cl2 + AlH3 → WH3(O)Cl + AlH2Cl", "what": "Exchange of ligands in the gas: Cl on W changes places with H on the Al of AlH3.", "about": "One reaction of two uncharged molecules in the gas. The first is a precursor for atomic layer or chemical vapour deposition, a fragment of one or the product of its earlier exchanges, and the other a co-reactant, etchant, by-product or radical that it may meet. Such reactions run where doses overlap, and are only analogues of those on a surface. The reaction was listed by rule, so the same pair may react faster in another way, and its molecules may never have been made. Each is taken as a monomer, though some, such as BH3 and many of Al's, dimerise. Formulas show which atoms are joined, and no multiple bonds.", "method": {"program": "PySCF 2.15.1, in Gaussian basis sets with density fitting. Elements beyond Kr have scalar-relativistic core potentials, and lighter ones no relativity.", "search": "The learned potential OrbMol-v2 searched each molecule's shapes, conformers and spins. It sought the path from random guesses with the bonds half made, and by drawing the free molecules together, and followed each saddle down on both sides. Isomers of one complex are taken to interconvert freely.", "structures": "The lowest few forms of each molecule and the lowest path's saddles were relaxed in ωB97X-D3(BJ), in def2-TZVP with def2-SVP on C and H. So were that path's intermediates, and the reactants' complex and the deepest one where the potential binds them by over 34 kJ/mol, in one whole spin. That functional also gave the harmonic vibrations (by finite differences), the dipoles, the Mayer bond orders and the Hirshfeld charges, whose free atoms are spherical, spin-restricted Hartree–Fock ones. A structure that is marked as repeated is ωB97X-V's instead, as are its vibrations.", "energies": "Single points on those structures in def2-TZVPD, with no counterpoise correction. ωB97M-V is the main method, and each molecule has the spin that is lowest in it. Open shells are unrestricted, and so is a singlet saddle, pair's complex or molecule with a partly filled d shell, where ωB97X-D3(BJ) finds that lower. Those states were tested for stability only in that functional, from which the others start. The d⁰ molecules of Cr, Ru and Os were tested too, unless a doubt says otherwise, but are taken as open shells only where all four functionals prefer that by 8 kJ/mol or more, since exact exchange favours it. Other singlet molecules are restricted and untested. r²SCAN has no exact exchange, and usually puts barriers too low. Spin–orbit coupling is left out, but for the levels of free O, OH and halogen atoms, which are from separate first-order PBE0 runs in our DFT code.", "CCSD(T)": "On restricted Hartree–Fock orbitals with a frozen core, in def2-TZVPP, plus MP2's change on going to def2-QZVPP. It isn't extrapolated to a complete basis. Transition metals' outer s and p shells, and the d shells of Ga to Br and In to I, are correlated in these valence bases with no counterpoise correction, which overbinds their saddles and complexes (by up to 26 kJ/mol, or 39%, in a few tests in MP2).", "thermal_terms": "Ideal gases at 1 bar, of rigid rotors with unscaled harmonic vibrations, each in one conformer. The entropy of modes under about 100 cm⁻¹ is damped by Grimme's formula. All the methods share these terms.", "rates": "Transition-state theory from the free reactants over each saddle, with Eckart's tunnelling. That is in series with their meeting, as hard spheres 5 Å across, and with the products' parting, by detailed balance with such a meeting (or for a single product, with its falling apart at kT/h). They're forward rates, in the limit of high pressure, with any complex in a steady state. An error of 10 kJ/mol changes one eightfold at 300 °C. The shared entropies' error can be tenfold too, and isn't in the spread."}, "known_errors": ["Against measurements on small molecules, ωB97M-V missed three of our five marks. Its reaction enthalpies are off by 7 kJ/mol on average (8%) in 27 cases with no transition metal, which passed, and by 20 (24%) in 14 with one, which missed. Its 16 rates of abstraction are off threefold on average, which passed. Its 12 other rates are off twentyfold, and their changes between like cases by 106%, which missed. The worst are its only two of transition metals: Ti(NMe2)4 with NH3 is ten million times too slow, for no known reason, and Fe(CO)4 with H2, which changes spin, 20,000 times too fast. Its 20 activation energies are off by 7 kJ/mol (42%), which missed. In that order CCSD(T), which lacks that Ti case, is off by 6%, 16%, elevenfold, eightfold and 21%. Four more cases have no calculated rate. Nearly all the rates are of silanes and germanes, and none is of Mo, W, Ru, Rh or Ir, nor of an exchange between centres, a silylation, an addition to an oxo or a transfer of O.", "In 47 random cases with a rate, most of them small, a separate search from other random starts gave one over ten times higher in 1 (2%), by 300,000 times, and over ten times lower in 2.", "DFT refines only the potential's lowest saddle for a stage, unless that fails. "], "molecules": {"WH2(O)Cl2": {"spin": "singlet", "reacting_bonds": ["W–Cl 2.27 Å, order 1.09"], "charges_e": ["W +0.60"], "dipole_D": 0.75, "symmetry_number": 1}, "AlH3": {"spin": "singlet", "reacting_bonds": ["Al–H 1.59 Å, order 0.95"], "charges_e": ["Al +0.49"], "dipole_D": 0.0, "symmetry_number": 6}, "WH3(O)Cl": {"spin": "singlet", "reacting_bonds": ["W–H 1.69 Å, order 0.95"], "charges_e": ["W +0.56"], "dipole_D": 1.35, "symmetry_number": 1}, "AlH2Cl": {"spin": "singlet", "reacting_bonds": ["Al–Cl 2.10 Å, order 1.18"], "charges_e": ["Al +0.52"], "dipole_D": 1.3, "symmetry_number": 2}}, "reaction_enthalpy_at_298_K_kJ_mol": {"ωB97M-V": -65.6, "PW6B95-D3(BJ)": -58.0, "PBE0-D3(BJ)": -59.0, "r²SCAN-D4": -55.7, "CCSD(T)": -64.5, "range": "9.9 kJ/mol, 16% of their mean size", "signs": "agree"}, "of_which_zero_point_kJ_mol": 5.0, "reaction_entropy_at_298_K_J_mol_K": 15.7, "ωB97M-V_reaction_free_energy_at_1_bar_kJ_mol": {"100 °C": -71.6, "200 °C": -73.2, "300 °C": -74.8, "400 °C": -76.4}, "paths": [{"whole_spin": "singlet", "tries": 64, "path": "The lowest found. A lower one may exist.", "stages": [{"no_barrier": "On the potential the free reactants can fall together into the products' complex with no barrier. ωB97X-D3(BJ) single points at 25 places on that approach, from +1 to -127 kJ/mol over those molecules in their lowest spins, show none over 4 kJ/mol, though one between two of them wouldn't show, and that functional and basis tend to bind more than ωB97M-V does."}], "lowest_complexes_found": [{"what": "the reactants' complex", "enthalpy_over_the_free_reactants_at_298_K_kJ_mol": {"ωB97M-V": -128.2, "PW6B95-D3(BJ)": -133.9, "PBE0-D3(BJ)": -134.1, "r²SCAN-D4": -136.6, "range": "8.4 kJ/mol, 6% of their mean size", "signs": "agree"}, "entropy_at_298_K_J_mol_K": -155.2, "parting": ["W–Cl 2.28 Å, order 1.15", "Al–H 1.79 Å, order 0.35"], "forming": ["W–H 1.82 Å, order 0.56", "Al–Cl 4.20 Å, order 0.00"], "other_bonds_between_the_two": ["W–Al 2.78 Å, order 0.27", "O–Al 1.85 Å, order 0.68"], "charge_on_the_first_reactants_atoms_e": -0.07}]}], "rates": {"no_saddle": "The methods enter only by the reaction's free energy, so their agreement says nothing of the rate's error.", "°C": [100, 200, 300, 400], "log10_rate_constant_cm3_per_molecule_and_s": {"hard spheres": [-9.4, -9.3, -9.3, -9.2]}, "ωB97M-V_log10_chance_per_collision": [0.0, 0.0, 0.0, 0.0], "ωB97M-V_limited_at_300_°C_by": "the reactants' meeting, so this is only a ceiling, and the need to line up can make the real rate far lower"}, "run_times": ["search over shapes, conformers and spins, with the learned potential OrbMol-v2, 4 runs (4 to 6 atoms): 13 to 24 s each on 4 vCPUs (AMD EPYC, Intel Xeon).", "ωB97X-D3(BJ) relaxations and vibrations, and single points in four functionals, in PySCF, 3 runs (6 atoms): 85 to 318 s each on 8 vCPUs (AMD EPYC, Intel Xeon).", "search for forms with the ligands in other places, with the learned potential OrbMol-v2, 2 runs (6 atoms): 27 to 34 s each on 4 vCPUs (Intel Xeon).", "ωB97X-D3(BJ) relaxations and vibrations, and single points in four functionals, in PySCF, 3 runs (4 to 6 atoms): 15 to 121 s each on 4 vCPUs (AMD EPYC).", "search for a reaction's path, with the learned potential OrbMol-v2 (10 atoms): 158 s on 16 vCPUs (AMD EPYC).", "ωB97X-D3(BJ) single points along a path, in PySCF (10 atoms): 150 s on 8 vCPUs (AMD EPYC).", "ωB97X-D3(BJ) relaxation of a complex, its vibrations, and single points in four functionals, in PySCF, 2 runs (10 atoms): 597 to 616 s each on 8 vCPUs (AMD EPYC, Intel Xeon).", "ωB97X-V relaxation of a complex, its vibrations, and single points in four functionals, in PySCF (10 atoms): 426 s on 32 vCPUs (Intel Xeon).", "CCSD(T) in a triple-zeta basis, and MP2 in that and a quadruple-zeta one, in PySCF, 2 runs (6 atoms): 113 to 121 s each on 8 vCPUs (AMD EPYC).", "CCSD(T) in a triple-zeta basis, and MP2 in that and a quadruple-zeta one, in PySCF, 2 runs (4 atoms): 7 to 17 s each on 4 vCPUs (AMD EPYC)."]}